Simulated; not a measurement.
{"series": "The cleavage of fcc crystals on (1 1 1), with La on their sites, 1 in 4 cells", "what_changes": "the crystal", "about": "These values are gathered from the members' own records, and the series may have further members that aren't given here. A pair of members is compared in the methods that have both. The methods disagree on it if two put it in opposite orders, each by more than any stated margin, and it's otherwise too close to tell if one is within that margin. Signs are counted likewise. A percentage is null where the mean size is within the margin. Agreement between methods doesn't show that they're right.", "quantities": [{"quantity": "the change in the relaxed work of separation, in eV for each guest", "methods_and_checks": ["The work of separation is the energy to part the crystal at a cut, per unit area, and so is the sum of the two new faces' energies. The rigid one moves the two sides apart with no atom relaxed, and the traction is its slope with the opening. The relaxed work's change for each guest is the guest's energy on the new face less that in the crystal, which is the segregation energy in Rice and Wang's theory of embrittlement. A negative one weakens the crystal. The number of guests is fixed, as in a fast fracture, and every cell is neutral. r²SCAN relaxed a member in VASP 6.6.1 (a patched build), and any other functional is a single point on its structures, strained to its own lattice but for HSE06 and r²SCAN+rVV10. On the cases calculated so far, the main method missed its check against published measurements, most of them taken from abstracts or at second hand: against solutes' measured enthalpies of segregation to elements' surfaces, the sign was right in 63 of 69. The size was off by 85% (0.33 eV) at the median of 30, and typically 1.7 times the measured one, and the order was right in 87% of the pairs whose measurements differ by over 30%."], "members": [{"member": "Al", "note": "The guests by themselves part the crystal by 1.6 Å, so the work is only what is left of it. A work under about 0.02 J/m², or a traction under about 0.5 GPa, is within its error of zero.", "r2SCAN": -1.51, "PBEsol": -1.3, "RPBE": -1.2, "r2SCAN+rVV10": -1.57}, {"member": "Cu", "note": "The guests by themselves part the crystal by 2.2 Å, so the work is only what is left of it. A work under about 0.02 J/m², or a traction under about 0.5 GPa, is within its error of zero."}, {"member": "Rh", "note": "From either of two starts, a single point for PBEsol's value kept under half the moments of the state that it repeats, so it may be another magnetic state's. From either of two starts, a single point for RPBE's value kept under half the moments of the state that it repeats, so it may be another magnetic state's. r²SCAN gave the host's atoms at the faces moments of up to 0.51 μB, though the crystal isn't a magnet. It tends to overstate metals' magnetism.", "r2SCAN": -3.06, "PBEsol": -3.07, "RPBE": -2.67, "r2SCAN+rVV10": -3.14}, {"member": "Ir", "note": "From either of two starts, a single point for PBEsol's value kept under half the moments of the state that it repeats, so it may be another magnetic state's. From either of two starts, a single point for RPBE's value kept under half the moments of the state that it repeats, so it may be another magnetic state's. r²SCAN gave the host's atoms at the faces moments of up to 0.33 μB, though the crystal isn't a magnet. It tends to overstate metals' magnetism.", "r2SCAN": -4.24, "PBEsol": -3.99, "RPBE": -3.77, "r2SCAN+rVV10": -4.31}]}, {"quantity": "the change in the peak of the rigid traction, in per cent", "methods_and_checks": ["The work of separation is the energy to part the crystal at a cut, per unit area, and so is the sum of the two new faces' energies. The rigid one moves the two sides apart with no atom relaxed, and the traction is its slope with the opening. The relaxed work's change for each guest is the guest's energy on the new face less that in the crystal, which is the segregation energy in Rice and Wang's theory of embrittlement. A negative one weakens the crystal. The number of guests is fixed, as in a fast fracture, and every cell is neutral. r²SCAN relaxed a member in VASP 6.6.1 (a patched build), and any other functional is a single point on its structures, strained to its own lattice but for HSE06 and r²SCAN+rVV10. On the cases calculated so far, the main method missed its check against published measurements, most of them taken from abstracts or at second hand: against solutes' measured enthalpies of segregation to elements' surfaces, the sign was right in 63 of 69. The size was off by 85% (0.33 eV) at the median of 30, and typically 1.7 times the measured one, and the order was right in 87% of the pairs whose measurements differ by over 30%."], "members": [{"member": "Al", "note": "The guests by themselves part the crystal by 1.6 Å, so the work is only what is left of it. A work under about 0.02 J/m², or a traction under about 0.5 GPa, is within its error of zero.", "r2SCAN": -43.5, "PBEsol": -26.8, "RPBE": -35.2, "r2SCAN+rVV10": -40.9}, {"member": "Cu", "note": "The guests by themselves part the crystal by 2.2 Å, so the work is only what is left of it. A work under about 0.02 J/m², or a traction under about 0.5 GPa, is within its error of zero."}, {"member": "Rh", "note": "From either of two starts, a single point for PBEsol's value kept under half the moments of the state that it repeats, so it may be another magnetic state's. From either of two starts, a single point for RPBE's value kept under half the moments of the state that it repeats, so it may be another magnetic state's. r²SCAN gave the host's atoms at the faces moments of up to 0.51 μB, though the crystal isn't a magnet. It tends to overstate metals' magnetism.", "r2SCAN": -30.6, "PBEsol": -28.7, "RPBE": -30.5, "r2SCAN+rVV10": -28.3}, {"member": "Ir", "note": "From either of two starts, a single point for PBEsol's value kept under half the moments of the state that it repeats, so it may be another magnetic state's. From either of two starts, a single point for RPBE's value kept under half the moments of the state that it repeats, so it may be another magnetic state's. r²SCAN gave the host's atoms at the faces moments of up to 0.33 μB, though the crystal isn't a magnet. It tends to overstate metals' magnetism.", "r2SCAN": -28.9, "PBEsol": -26.5, "RPBE": -29.0, "r2SCAN+rVV10": -27.4}]}]}